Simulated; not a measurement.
{"material": "P4/nmm PbClF(001) on P-3m1 Ge₂As₂Te₅(0001)", "family": "junctions of semiconductors and insulators", "design": {"substrate": "Ge2As2Te5", "film": "PbClF", "fit": 1}, "method": "One abrupt interface between two stoichiometric slabs in vacuum, at 0 K, with the film strained to the substrate. Indices are on the axes of each space group's standard setting. Each crystal was relaxed beforehand in r²SCAN+rVV10 in VASP. The learned potential PET-MAD ranked its faces and endings, and with D3 chose the arrangement, and but for magnetic metals and some other magnets set the film's thinning and inner displacements and each slab's far face, which DFT holds as they are. r²SCAN+rVV10 in our DFT code (PAW, 480 eV, dipole correction) relaxed up to 6 Å on each side of the interface, and the same atoms of each slab alone, for up to three pairs of endings. The values are those of the pair with the highest work of separation less the cost of its two cuts, which is the potential's less what the bare slabs gain in DFT. Band edges are those of the unstrained bulk crystals in HSE06, plus any spin–orbit shift, lined up by the atoms' potentials in each slab's middle, and followed to the interface along any field there. The spin–orbit shifts of Ge₂As₂Te₅ and PbClF are HSE06's own, on that build. They're how far the whole zone's edges move, against the mean potential, when the coupling is turned on.", "check_against_measurements": {"summary": "The valence offsets were compared with published measurements on 103 pairs, whatever face was measured, and the conduction offsets on 40, many of them derived from measured gaps. They were 0.91 and 0.93 eV off (root mean square). Half of the valence offsets were within 0.38 eV, but 19 missed by over 1 eV, and the worst by 3.9 eV. Sorted afterwards, those with a face that is said to be made neutral by a partly filled plane, or with a warning of a field, did no better than predicting no change, and those with a gap of over 6 eV were about 1.2 eV off. The work and the dipole are unchecked. About a fifth of the library was added after this comparison: most of its magnets, ordered alloys and semimetals, every crystal of over 24 atoms, and those with Pr, Nd or a noble gas.", "properties": {"valence offset": {"bar": "missed, with a mean error in a change of 0.92 eV, against a bar of 0.35 and 1.76 for predicting no change", "least_change_taken_as_resolved": "0.95 eV"}, "conduction offset": {"bar": "missed, with a mean error in a change of 0.70 eV, against a bar of 0.35 and 1.42 for predicting no change", "least_change_taken_as_resolved": "0.95 eV"}}}, "warnings": ["Nothing tests how far the two crystals would react in time, or whether this interface could be grown. Other faces, endings or oxygen contents can give very different values."], "caution": "Some of these results are doubtful; see the notes after them.", "substrate": {"formula": "Ge2As2Te5", "space_group": "P-3m1", "lattice_lengths_A": [4.111, 4.111, 16.885], "face": "(0001)", "cells_in_the_ending": 1, "outer_planes_before_relaxing": "Te, As at 1.5 Å", "on_the_relaxed_bare_face": "each element's outermost atom lies at a depth of 0.0 Å for Te, 1.5 Å for As and 5.1 Å for Ge", "hse06_gap_eV": 0.41, "r2scan_rvv10_gap_without_spin_orbit_coupling_eV": 0.33, "spin_orbit_coupling_included": true, "bare_ionisation_energy_eV": 4.72, "bare_electron_affinity_eV": 4.32}, "film": {"formula": "PbClF", "space_group": "P4/nmm", "lattice_lengths_A": [4.088, 4.088, 7.194], "face": "(001)", "cells_in_the_ending": 1, "outer_planes_before_relaxing": "Cl, Pb at 1.0 Å, F₂ at 2.5 Å", "on_the_relaxed_bare_face": "each element's outermost atom lies at a depth of 0.0 Å for Cl, 1.0 Å for Pb and 2.5 Å for F", "note": "The lattice lengths are the unstrained crystal's, and the bare levels the strained film's.", "hse06_gap_eV": 4.19, "r2scan_rvv10_gap_without_spin_orbit_coupling_eV": 3.88, "spin_orbit_coupling_included": true, "bare_ionisation_energy_eV": 8.08, "bare_electron_affinity_eV": 3.89}, "fit": "5 cells of PbClF(001) on 6 of Ge₂As₂Te₅(0001), with [100] along [11-20], in 87.8 Å² and 198 atoms; the film is strained by +4.5% and +0.6% in the plane and −3.1% along its normal", "values": {"valence_offset_eV": -3.28, "conduction_offset_eV": 0.5, "work_of_separation_J_per_m2": 0.23, "shortest_distance_across_A": 3.55, "interface_dipole_eV": 0.08, "alignment": "straddling (type I), with the lower conduction edge in Ge₂As₂Te₅ and the higher valence edge in Ge₂As₂Te₅"}, "standard_errors": {}, "definitions": {"valence_offset_eV": "The film's valence edge less the substrate's.", "conduction_offset_eV": "The film's conduction edge less the substrate's.", "work_of_separation_J_per_m2": "The energy to part the interface into two relaxed slabs, with the film still strained.", "shortest_distance_across_A": "The shortest distance between an atom of the substrate and one of the film.", "interface_dipole_eV": "How far joining raises the film's levels against the substrate's, from where a common vacuum level puts them."}, "search": ["the learned potential PET-MAD, with D3's dispersion, relaxed 32 placings, and has a work of separation of 0.20 J/m² for this one", "Ge₂As₂Te₅ ends, before relaxing and in one cell of its face, in Te, As at 1.5 Å", "PbClF ends, before relaxing and in one cell of its face, in Cl, Pb at 1.0 Å, F₂ at 2.5 Å"], "other_endings": [], "bonding": "shortest distance across 3.55 Å (Cl–Te, the film's atom first); contacts within 1.17 times their covalent radii and 0.7 Å of both atoms' shortest: none", "structure": {"cell_A": [[4.111, 0.0, 0.0], [0.0, 21.361, 0.0], [0.0, 0.0, 67.2]], "symbols": "Te As Te Ge Te Ge Te As Te Te As Te Ge Te Ge Te As Te Te As Te Ge Te Ge Te As Te Te As Te Ge Te Ge Te As Te Te As Te Ge Te Ge Te As Te Te As Te Ge Te Ge Te As Te Te As Te Ge Te Ge Te As Te Te As Te Ge Te Ge Te As Te Te As Te Ge Te Ge Te As Te Te As Te Ge Te Ge Te As Te Te As Te Ge Te Ge Te As Te Te As Te Ge Te Ge Te As Te Cl Pb F F Pb Cl Cl Pb F F Pb Cl Cl Pb F F Pb Cl Cl Pb F F Pb Cl Cl Pb F F Pb Cl Cl Pb F F Pb Cl Cl Pb F F Pb Cl Cl Pb F F Pb Cl Cl Pb F F Pb Cl Cl Pb F F Pb Cl Cl Pb F F Pb Cl Cl Pb F F Pb Cl Cl Pb F F Pb Cl Cl Pb F F Pb Cl Cl Pb F F Pb Cl", "substrate_atoms": 108, "positions_from_the_learned_potential_A": [[2.06, 1.19, 7.19], [0.0, 0.0, 8.75], [0.0, 2.37, 10.58], [2.06, 1.19, 12.28], [0.0, 0.0, 14.05], [-0.0, 2.37, 15.82], [2.06, 1.19, 17.52], [0.0, 0.0, 19.39], [-0.0, 2.37, 20.92], [2.06, 1.19, 24.06], [0.0, 0.0, 25.59], [-0.0, 2.37, 27.46], [2.06, 1.19, 29.16], [0.0, 0.0, 30.93], [-0.0, 2.37, 32.71], [2.08, 1.19, 34.37], [4.06, 0.0, 36.2], [4.05, 2.3, 37.78], [0.0, 4.75, 7.19], [2.06, 3.56, 8.75], [2.06, 5.94, 10.58], [-0.0, 4.75, 12.28], [2.06, 3.56, 14.05], [2.06, 5.93, 15.82], [-0.0, 4.75, 17.52], [2.06, 3.56, 19.39], [2.06, 5.93, 20.92], [-0.0, 4.75, 24.06], [2.06, 3.56, 25.59], [2.06, 5.93, 27.46], [-0.0, 4.75, 29.16], [2.06, 3.56, 30.93], [2.06, 5.93, 32.71], [4.09, 4.75, 34.42], [2.09, 3.55, 36.25], [2.1, 5.86, 37.85], [2.06, 8.31, 7.19], [0.0, 7.12, 8.75], [0.0, 9.5, 10.58], [2.06, 8.31, 12.28], [-0.0, 7.12, 14.05], [-0.0, 9.49, 15.82], [2.06, 8.31, 17.52], [-0.0, 7.12, 19.39], [-0.0, 9.49, 20.92], [2.06, 8.31, 24.06], [-0.0, 7.12, 25.59], [-0.0, 9.49, 27.46], [2.06, 8.31, 29.16], [-0.0, 7.12, 30.93], [-0.0, 9.49, 32.71], [2.08, 8.31, 34.46], [4.06, 7.12, 36.29], [4.04, 9.49, 37.85], [0.0, 11.87, 7.19], [2.06, 10.68, 8.75], [2.06, 13.06, 10.58], [-0.0, 11.87, 12.28], [2.06, 10.68, 14.05], [2.06, 13.05, 15.82], [-0.0, 11.87, 17.52], [2.06, 10.68, 19.39], [2.06, 13.05, 20.92], [-0.0, 11.87, 24.06], [2.06, 10.68, 25.59], [2.06, 13.05, 27.46], [-0.0, 11.87, 29.16], [2.06, 10.68, 30.93], [2.06, 13.05, 32.71], [4.08, 11.87, 34.44], [2.11, 10.7, 36.28], [2.11, 13.12, 37.83], [2.06, 15.43, 7.19], [0.0, 14.24, 8.75], [0.0, 16.62, 10.58], [2.06, 15.43, 12.28], [-0.0, 14.24, 14.05], [-0.0, 16.61, 15.82], [2.06, 15.43, 17.52], [-0.0, 14.24, 19.39], [-0.0, 16.61, 20.92], [2.06, 15.43, 24.06], [-0.0, 14.24, 25.59], [-0.0, 16.61, 27.46], [2.06, 15.43, 29.16], [-0.0, 14.24, 30.93], [-0.0, 16.61, 32.71], [2.08, 15.43, 34.39], [4.06, 14.27, 36.25], [4.04, 16.69, 37.77], [0.0, 18.99, 7.19], [2.06, 17.8, 8.75], [2.06, 20.18, 10.58], [-0.0, 18.99, 12.28], [2.06, 17.8, 14.05], [2.06, 20.17, 15.82], [-0.0, 18.99, 17.52], [2.06, 17.8, 19.39], [2.06, 20.17, 20.92], [-0.0, 18.99, 24.06], [2.06, 17.8, 25.59], [2.06, 20.17, 27.46], [-0.0, 18.99, 29.16], [2.06, 17.8, 30.93], [2.06, 20.17, 32.71], [4.08, 18.98, 34.35], [2.09, 17.83, 36.2], [2.11, 20.18, 37.75], [3.01, 18.17, 60.01], [0.93, 15.8, 58.96], [0.95, 18.1, 57.51], [3.01, 15.94, 57.5], [3.0, 18.05, 56.07], [0.95, 15.95, 55.05], [3.01, 18.08, 52.94], [0.95, 15.95, 51.94], [0.95, 18.08, 50.51], [3.01, 15.94, 50.5], [3.01, 18.08, 49.08], [0.95, 15.95, 48.07], [3.01, 18.08, 45.97], [0.96, 15.88, 44.98], [0.97, 18.06, 43.52], [3.03, 15.96, 43.54], [3.01, 17.92, 42.11], [1.03, 15.96, 41.09], [3.01, 13.9, 60.01], [0.93, 11.53, 58.96], [0.95, 13.83, 57.51], [3.01, 11.67, 57.5], [3.0, 13.77, 56.07], [0.95, 11.67, 55.05], [3.01, 13.81, 52.94], [0.95, 11.67, 51.94], [0.95, 13.81, 50.51], [3.01, 11.67, 50.5], [3.01, 13.81, 49.08], [0.95, 11.67, 48.07], [3.01, 13.81, 45.97], [0.94, 11.61, 44.97], [0.96, 13.77, 43.52], [3.0, 11.68, 43.52], [2.95, 13.64, 42.07], [0.93, 11.7, 41.03], [3.01, 9.63, 60.01], [0.93, 7.26, 58.96], [0.95, 9.56, 57.51], [3.01, 7.39, 57.5], [3.0, 9.5, 56.07], [0.95, 7.4, 55.05], [3.01, 9.54, 52.94], [0.95, 7.4, 51.94], [0.95, 9.54, 50.51], [3.01, 7.4, 50.5], [3.01, 9.54, 49.08], [0.95, 7.4, 48.07], [3.01, 9.54, 45.97], [0.96, 7.37, 44.97], [0.95, 9.52, 43.52], [3.01, 7.43, 43.51], [3.03, 9.39, 42.06], [0.96, 7.49, 41.01], [3.01, 5.36, 60.01], [0.93, 2.99, 58.96], [0.95, 5.29, 57.51], [3.01, 3.12, 57.5], [3.0, 5.23, 56.07], [0.95, 3.13, 55.05], [3.01, 5.26, 52.94], [0.95, 3.13, 51.94], [0.95, 5.26, 50.51], [3.01, 3.13, 50.5], [3.01, 5.26, 49.08], [0.95, 3.13, 48.07], [3.01, 5.26, 45.97], [0.95, 3.12, 44.97], [0.97, 5.27, 43.52], [3.02, 3.16, 43.52], [2.98, 5.14, 42.06], [1.02, 3.25, 41.05], [3.01, 1.08, 60.01], [0.93, 20.08, 58.96], [0.95, 1.01, 57.51], [3.01, 20.21, 57.5], [3.0, 0.96, 56.07], [0.95, 20.22, 55.05], [3.01, 0.99, 52.94], [0.95, 20.22, 51.94], [0.95, 0.99, 50.51], [3.01, 20.22, 50.5], [3.01, 0.99, 49.08], [0.95, 20.22, 48.07], [3.01, 0.99, 45.97], [0.94, 20.19, 44.99], [0.94, 0.99, 43.52], [2.99, 20.24, 43.53], [2.98, 0.85, 42.11], [0.89, 20.3, 41.09]], "relaxed_positions_A": [[2.06, 1.19, 7.19], [0.0, 0.0, 8.75], [0.0, 2.37, 10.58], [2.06, 1.19, 12.28], [0.0, 0.0, 14.05], [0.0, 2.37, 15.82], [2.06, 1.19, 17.52], [0.0, 0.0, 19.39], [0.0, 2.37, 20.92], [2.06, 1.19, 24.06], [0.0, 0.0, 25.59], [0.0, 2.37, 27.46], [2.06, 1.19, 29.16], [0.0, 0.0, 30.93], [0.0, 2.37, 32.71], [2.08, 1.16, 34.4], [4.04, 0.05, 36.24], [4.05, 2.29, 37.82], [0.0, 4.75, 7.19], [2.06, 3.56, 8.75], [2.06, 5.94, 10.58], [0.0, 4.75, 12.28], [2.06, 3.56, 14.05], [2.06, 5.93, 15.82], [0.0, 4.75, 17.52], [2.06, 3.56, 19.39], [2.06, 5.93, 20.92], [0.0, 4.75, 24.06], [2.06, 3.56, 25.59], [2.06, 5.93, 27.46], [0.0, 4.75, 29.16], [2.06, 3.56, 30.93], [2.06, 5.93, 32.71], [4.08, 4.72, 34.45], [2.13, 3.61, 36.3], [2.11, 5.86, 37.89], [2.06, 8.31, 7.19], [0.0, 7.12, 8.75], [0.0, 9.5, 10.58], [2.06, 8.31, 12.28], [0.0, 7.12, 14.05], [0.0, 9.49, 15.82], [2.06, 8.31, 17.52], [0.0, 7.12, 19.39], [0.0, 9.49, 20.92], [2.06, 8.31, 24.06], [0.0, 7.12, 25.59], [0.0, 9.49, 27.46], [2.06, 8.31, 29.16], [0.0, 7.12, 30.93], [0.0, 9.49, 32.71], [2.08, 8.28, 34.49], [4.02, 7.17, 36.35], [4.04, 9.48, 37.89], [0.0, 11.87, 7.19], [2.06, 10.68, 8.75], [2.06, 13.06, 10.58], [0.0, 11.87, 12.28], [2.06, 10.68, 14.05], [2.06, 13.05, 15.82], [0.0, 11.87, 17.52], [2.06, 10.68, 19.39], [2.06, 13.05, 20.92], [0.0, 11.87, 24.06], [2.06, 10.68, 25.59], [2.06, 13.05, 27.46], [0.0, 11.87, 29.16], [2.06, 10.68, 30.93], [2.06, 13.05, 32.71], [4.08, 11.84, 34.46], [2.15, 10.76, 36.33], [2.12, 13.1, 37.85], [2.06, 15.43, 7.19], [0.0, 14.24, 8.75], [0.0, 16.62, 10.58], [2.06, 15.43, 12.28], [0.0, 14.24, 14.05], [0.0, 16.61, 15.82], [2.06, 15.43, 17.52], [0.0, 14.24, 19.39], [0.0, 16.61, 20.92], [2.06, 15.43, 24.06], [0.0, 14.24, 25.59], [0.0, 16.61, 27.46], [2.06, 15.43, 29.16], [0.0, 14.24, 30.93], [0.0, 16.61, 32.71], [2.09, 15.4, 34.41], [4.02, 14.33, 36.29], [4.04, 16.67, 37.79], [0.0, 18.99, 7.19], [2.06, 17.8, 8.75], [2.06, 20.18, 10.58], [0.0, 18.99, 12.28], [2.06, 17.8, 14.05], [2.06, 20.17, 15.82], [0.0, 18.99, 17.52], [2.06, 17.8, 19.39], [2.06, 20.17, 20.92], [0.0, 18.99, 24.06], [2.06, 17.8, 25.59], [2.06, 20.17, 27.46], [0.0, 18.99, 29.16], [2.06, 17.8, 30.93], [2.06, 20.17, 32.71], [4.08, 18.96, 34.38], [2.13, 17.88, 36.23], [2.12, 20.16, 37.78], [3.01, 18.17, 59.96], [0.93, 15.8, 58.91], [0.95, 18.1, 57.46], [3.01, 15.94, 57.45], [3.0, 18.05, 56.02], [0.95, 15.95, 55.0], [3.01, 18.08, 52.89], [0.95, 15.95, 51.89], [0.96, 18.08, 50.46], [3.01, 15.94, 50.45], [3.01, 18.08, 49.03], [0.95, 15.95, 48.02], [3.01, 18.08, 45.92], [0.96, 15.89, 44.93], [0.96, 18.06, 43.5], [3.03, 15.95, 43.51], [3.01, 17.96, 42.1], [1.02, 15.94, 41.11], [3.01, 13.9, 59.96], [0.93, 11.53, 58.91], [0.95, 13.83, 57.46], [3.01, 11.67, 57.45], [3.0, 13.77, 56.02], [0.95, 11.68, 55.0], [3.01, 13.81, 52.89], [0.95, 11.67, 51.89], [0.96, 13.81, 50.46], [3.01, 11.67, 50.45], [3.01, 13.81, 49.03], [0.95, 11.68, 48.02], [3.01, 13.81, 45.92], [0.95, 11.61, 44.91], [0.95, 13.77, 43.49], [3.0, 11.67, 43.49], [2.98, 13.68, 42.05], [0.93, 11.68, 41.05], [3.01, 9.63, 59.96], [0.93, 7.26, 58.91], [0.95, 9.56, 57.46], [3.01, 7.39, 57.45], [3.0, 9.5, 56.02], [0.95, 7.4, 55.0], [3.01, 9.54, 52.89], [0.95, 7.4, 51.89], [0.96, 9.54, 50.46], [3.01, 7.4, 50.45], [3.01, 9.54, 49.03], [0.95, 7.4, 48.02], [3.01, 9.54, 45.92], [0.96, 7.38, 44.91], [0.95, 9.52, 43.48], [3.01, 7.42, 43.49], [3.04, 9.43, 42.03], [0.95, 7.47, 41.04], [3.01, 5.36, 59.96], [0.93, 2.99, 58.91], [0.95, 5.29, 57.46], [3.01, 3.12, 57.45], [3.0, 5.23, 56.02], [0.95, 3.13, 55.0], [3.01, 5.26, 52.89], [0.95, 3.13, 51.89], [0.96, 5.26, 50.46], [3.01, 3.13, 50.45], [3.01, 5.26, 49.03], [0.95, 3.13, 48.02], [3.01, 5.26, 45.92], [0.96, 3.13, 44.92], [0.97, 5.27, 43.5], [3.02, 3.16, 43.5], [3.0, 5.18, 42.04], [1.01, 3.24, 41.08], [3.01, 1.08, 59.96], [0.93, 20.08, 58.91], [0.95, 1.01, 57.46], [3.01, 20.21, 57.45], [3.0, 0.96, 56.02], [0.95, 20.22, 55.0], [3.01, 0.99, 52.89], [0.95, 20.22, 51.89], [0.96, 0.99, 50.46], [3.01, 20.22, 50.45], [3.01, 0.99, 49.03], [0.95, 20.22, 48.02], [3.01, 0.99, 45.92], [0.95, 20.19, 44.94], [0.95, 0.99, 43.5], [2.99, 20.24, 43.51], [3.01, 0.89, 42.09], [0.89, 20.27, 41.11]], "largest_force_eV_per_A": 0.043}, "notes_on_the_results": {"warnings": ["The comparison with measurements had no search of the whole zone, and took every spin–orbit shift from r²SCAN, so it doesn't test how the edges of Ge₂As₂Te₅ and PbClF are found here."]}, "run_times": ["structure search with the learned potential PET-MAD and D3 (198 atoms): 334 s on 16 vCPUs (Intel Xeon).", "r²SCAN+rVV10 potentials and edges of a bulk crystal in our DFT code, 2 runs (6 to 9 atoms): 6 to 10 s each on 16 vCPUs (AMD EPYC, Intel Xeon).", "HSE06 band edges of a bulk crystal in our DFT code, 2 runs (6 to 9 atoms): 7 to 16 s each on 16 vCPUs (AMD EPYC, Intel Xeon).", "r²SCAN+rVV10 relaxation of a slab in our DFT code, 3 runs (90 to 198 atoms): 98 to 1,587 s each on 16 vCPUs (AMD EPYC, Intel Xeon).", "r²SCAN+rVV10 single point of a slab in our DFT code (198 atoms): 367 s on 60 vCPUs (Intel Xeon).", "r²SCAN+rVV10 single point of a slab in our DFT code, 2 runs (90 to 108 atoms): 75 to 227 s each on 16 vCPUs (AMD EPYC, Intel Xeon).", "HSE06 band edges of Ge₂As₂Te₅, at listed points and over the zone, in our DFT code (9 atoms): 25 s on 16 vCPUs (AMD EPYC).", "HSE06 band edges of Ge₂As₂Te₅ over the zone, without and with spin–orbit coupling, each started from r²SCAN, in our DFT code (9 atoms): 273 s on 16 vCPUs (Intel Xeon).", "HSE06 band edges of PbClF, at listed points and over the zone, in our DFT code (6 atoms): 9 s on 16 vCPUs (AMD EPYC).", "HSE06 band edges of PbClF over the zone, without and with spin–orbit coupling, each started from r²SCAN, in our DFT code (6 atoms): 44 s on 16 vCPUs (Intel Xeon)."]}